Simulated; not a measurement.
{"formula": "Ra2MgMoO6", "space_group": "Fm-3m", "property": "effective masses", "method": {"name": "r²SCAN without spin–orbit coupling or phonons, as the bare bands' conductivity masses, averaged over each edge's carriers at 300 K", "program": "The DFT code and BoltzTraP2 26.3.1", "known_error": "In our tests against HSE06 with spin–orbit coupling, r²SCAN's mean masses were 8% off for the electrons of 12 semiconductors and 13% off for the holes of nine, which were mostly too light."}, "notes": ["The distance to the next band is the least at one k-point, among the states within 0.1 eV of the edge.", "Spin–orbit coupling on its heavy atoms can change the masses markedly.", "The remaining notes are on the crystal's structure and ground state.", "Nearly all the compounds of Ra from which the hull is built are copies of like elements' compounds, so a missing competing phase is likelier than usual.", "The gap in r²SCAN is typically 20 to 30% too narrow, by our tests."], "structure": {"cell": {"a": 8.227}, "sites": [["Ra", "8c", 0.25, 0.25, 0.25], ["Mg", "4a", 0, 0, 0], ["Mo", "4b", 0.5, 0.5, 0.5], ["O", "24e", 0.2643, 0, 0]], "relaxed_in": "r²SCAN", "starting_structure": "a guess, made by putting other elements into another crystal's structure, with its cell estimated from like compounds, by learned potentials and a fit to DFT's volumes"}, "values": {"electron_mass_mₑ": 1.2, "electron_density_of_states_mass_mₑ": 2.6, "effective_density_of_conduction_states_at_300_K_per_cm3": 1.1e+20, "conduction_bottom_at": "X", "distance_to_the_next_conduction_band_eV": 0.74, "hole_mass_mₑ": 2.9, "hole_density_of_states_mass_mₑ": 13, "effective_density_of_valence_states_at_300_K_per_cm3": 1.2e+21, "valence_top_at": "Γ", "distance_to_the_next_valence_band_eV": 0.0}, "ground_state": {"method": "r²SCAN", "program": "dft", "energy_above_hull_meV_per_atom": 0, "magnetic_order": "none"}, "notes_on_the_results": {"notes": ["Three bands meet at the valence top, to within 5 meV."]}, "run_times": {"this_property": ["r²SCAN single point with band energies, 3 runs (10 atoms, 4×4×4 k-mesh): from 5 s (bands at 20 k-points) to 15 s (bands at 116 k-points) on 4 vCPUs, summing to 26 s.", "r²SCAN single point with band energies, 3 runs (10 atoms, 4×4×4 k-mesh): from 8 s (bands at 249 k-points) to 14 s (bands at 320 k-points) on 16 vCPUs, summing to 34 s.", "BoltzTraP2, band interpolation and Boltzmann transport (10 atoms, 9 bands, 360 irreducible k-points): 13 s on 4 vCPUs (AMD EPYC).", "Together these used 12 vCPU-minutes."]}}